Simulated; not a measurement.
{"reaction": "Rh(acac)(CO) + PH3 → RhH(acac)(PH2)(CO)", "what": "Oxidative addition in the gas: the metal inserts into the P–H bond of PH3.", "abbreviations": {"acac": "acetylacetonate, C5H7O2"}, "about": "One reaction of two uncharged molecules in the gas. The first is a precursor for atomic layer or chemical vapour deposition, a fragment of one or the product of its earlier exchanges, and the other a co-reactant, etchant, by-product or radical that it may meet. Such reactions run where doses overlap, and are only analogues of those on a surface. The reaction was listed by rule, so the same pair may react faster in another way, and its molecules may never have been made. Each is taken as a monomer, though some, such as BH3 and many of Al's, dimerise. Formulas show which atoms are joined, and no multiple bonds.", "method": {"program": "PySCF 2.15.1, in Gaussian basis sets with density fitting. Elements beyond Kr have scalar-relativistic core potentials, and lighter ones no relativity.", "search": "The learned potential OrbMol-v2 searched each molecule's shapes, conformers and spins. It sought the path from random guesses with the bonds half made, and by drawing the free molecules together, and followed each saddle down on both sides. Isomers of one complex are taken to interconvert freely.", "structures": "The lowest few forms of each molecule and the lowest path's saddles were relaxed in ωB97X-D3(BJ), in def2-TZVP with def2-SVP on C and H. So were that path's intermediates, and the reactants' complex and the deepest one where the potential binds them by over 34 kJ/mol, in one whole spin. That functional also gave the harmonic vibrations (by finite differences), the dipoles, the Mayer bond orders and the Hirshfeld charges, whose free atoms are spherical, spin-restricted Hartree–Fock ones.", "energies": "Single points on those structures in def2-TZVPD, with no counterpoise correction. ωB97M-V is the main method, and each molecule has the spin that is lowest in it. Open shells are unrestricted, and so is a singlet saddle, pair's complex or molecule with a partly filled d shell, where ωB97X-D3(BJ) finds that lower. Those states were tested for stability only in that functional, from which the others start. The d⁰ molecules of Cr, Ru and Os were tested too, unless a doubt says otherwise, but are taken as open shells only where all four functionals prefer that by 8 kJ/mol or more, since exact exchange favours it. Other singlet molecules are restricted and untested. r²SCAN has no exact exchange, and usually puts barriers too low. Spin–orbit coupling is left out, but for the levels of free O, OH and halogen atoms, which are from separate first-order PBE0 runs in our DFT code.", "thermal_terms": "Ideal gases at 1 bar, of rigid rotors with unscaled harmonic vibrations, each in one conformer. The entropy of modes under about 100 cm⁻¹ is damped by Grimme's formula. All the methods share these terms.", "rates": "Transition-state theory from the free reactants over each saddle, with Eckart's tunnelling. That is in series with their meeting, as hard spheres 5 Å across, and with the products' parting, by detailed balance with such a meeting (or for a single product, with its falling apart at kT/h). They're forward rates, in the limit of high pressure, with any complex in a steady state. An error of 10 kJ/mol changes one eightfold at 300 °C. The shared entropies' error can be tenfold too, and isn't in the spread."}, "known_errors": ["Against measurements on small molecules, ωB97M-V missed three of our five marks. Its reaction enthalpies are off by 7 kJ/mol on average (8%) in 27 cases with no transition metal, which passed, and by 20 (24%) in 14 with one, which missed. Its 16 rates of abstraction are off threefold on average, which passed. Its 12 other rates are off twentyfold, and their changes between like cases by 106%, which missed. The worst are its only two of transition metals: Ti(NMe2)4 with NH3 is ten million times too slow, for no known reason, and Fe(CO)4 with H2, which changes spin, 20,000 times too fast. Its 20 activation energies are off by 7 kJ/mol (42%), which missed. In that order CCSD(T), which lacks that Ti case, is off by 6%, 16%, elevenfold, eightfold and 21%. Four more cases have no calculated rate. Nearly all the rates are of silanes and germanes, and none is of Mo, W, Ru, Rh or Ir, nor of an exchange between centres, a silylation, an addition to an oxo or a transfer of O.", "In 47 random cases with a rate, most of them small, a separate search from other random starts gave one over ten times higher in 1 (2%), by 300,000 times, and over ten times lower in 2.", "DFT refines only the potential's lowest saddle for a stage, unless that fails. "], "molecules": {"Rh(acac)(CO)": {"spin": "singlet", "other_spins_over_it_kJ_mol": {"triplet": {"ωB97M-V": 34.5, "PW6B95-D3(BJ)": 41.9, "PBE0-D3(BJ)": 36.0, "r²SCAN-D4": 41.9}}, "charges_e": ["Rh +0.26"], "dipole_D": 2.96, "symmetry_number": 1}, "PH3": {"spin": "singlet", "reacting_bonds": ["P–H 1.42 Å, order 0.98"], "charges_e": ["P +0.02"], "dipole_D": 0.72, "symmetry_number": 3}, "RhH(acac)(PH2)(CO)": {"spin": "singlet", "reacting_bonds": ["Rh–P 2.32 Å, order 0.81", "Rh–H 1.59 Å, order 0.56"], "charges_e": ["Rh +0.25"], "dipole_D": 2.45, "symmetry_number": 1}}, "the_parted_bond_in_the_product": "P–H 1.73 Å, order 0.45", "reaction_enthalpy_at_298_K_kJ_mol": {"ωB97M-V": -119.8, "PW6B95-D3(BJ)": -121.4, "PBE0-D3(BJ)": -136.4, "r²SCAN-D4": -151.3, "range": "31.5 kJ/mol, 24% of their mean size", "signs": "agree"}, "of_which_zero_point_kJ_mol": 6.9, "reaction_entropy_at_298_K_J_mol_K": -150.6, "ωB97M-V_reaction_free_energy_at_1_bar_kJ_mol": {"100 °C": -63.2, "200 °C": -47.8, "300 °C": -32.5, "400 °C": -17.4}, "paths": [{"whole_spin": "singlet", "tries": 80, "path": "The lowest found. A lower one may exist.", "stages": [{"no_barrier": "On the potential the free reactants can fall together into the product with no barrier. ωB97X-D3(BJ) single points at 23 places on that approach, from +3 to -134 kJ/mol over those molecules in their lowest spins, show none over 4 kJ/mol, though one between two of them wouldn't show, and that functional and basis tend to bind more than ωB97M-V does."}], "lowest_complexes_found": [{"what": "the reactants' complex", "enthalpy_over_the_free_reactants_at_298_K_kJ_mol": {"ωB97M-V": -179.7, "PW6B95-D3(BJ)": -181.9, "PBE0-D3(BJ)": -196.0, "r²SCAN-D4": -204.6, "range": "24.9 kJ/mol, 13% of their mean size", "signs": "agree"}, "entropy_at_298_K_J_mol_K": -154.2, "parting": ["P–H 1.41 Å, order 0.95"], "forming": ["Rh–P 2.20 Å, order 0.99", "Rh–H 3.07 Å, order 0.00"], "charge_on_the_first_reactants_atoms_e": -0.17}]}], "rates": {"no_saddle": "The methods enter only by the reaction's free energy, so their agreement says nothing of the rate's error.", "°C": [100, 200, 300, 400], "log10_rate_constant_cm3_per_molecule_and_s": {"hard spheres": [-9.4, -9.3, -9.3, -9.3]}, "ωB97M-V_log10_chance_per_collision": [0.0, 0.0, 0.0, 0.0], "ωB97M-V_limited_at_300_°C_by": "the reactants' meeting, so this is only a ceiling, and the need to line up can make the real rate far lower"}, "doubts": ["A single product has to lose its energy in collisions, so at a reactor's low pressure the rate can be far lower, or the product may fall apart in another way."], "notes_on_the_results": {"doubts": ["In the product the parted bond is only 0.31 Å longer than it was, so some of it remains, as a bridge or as in a σ complex."]}, "run_times": ["search over shapes, conformers and spins, with the learned potential OrbMol-v2, 3 runs (4 to 21 atoms): 14 to 223 s each on 4 vCPUs (AMD EPYC, Intel Xeon).", "ωB97X-D3(BJ) relaxations and vibrations, and single points in four functionals, in PySCF (17 atoms): 3,216 s on 8 vCPUs (AMD EPYC).", "ωB97X-D3(BJ) relaxations and vibrations, and single points in four functionals, in PySCF (4 atoms): 21 s on 4 vCPUs (AMD EPYC).", "ωB97X-D3(BJ) relaxations and vibrations, and single points in four functionals, in PySCF (21 atoms): 2,782 s on 16 vCPUs (AMD EPYC).", "search for a reaction's path, with the learned potential OrbMol-v2 (21 atoms): 642 s on 16 vCPUs (AMD EPYC).", "ωB97X-D3(BJ) single points along a path, in PySCF (21 atoms): 1,120 s on 16 vCPUs (AMD EPYC).", "ωB97X-D3(BJ) relaxation of a complex, its vibrations, and single points in four functionals, in PySCF (21 atoms): 2,455 s on 16 vCPUs (Intel Xeon)."]}